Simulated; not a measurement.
{"property": "ideal tensile strength", "host": "InAs", "host_structure": "zinc-blende", "load": "tension along [1 1 1]", "hydrostatic_pressure_GPa": 8, "series": ["The ideal strength of zinc-blende InAs in tension along [1 1 1], by pressure"], "definition": "The crystal is stretched along [1 1 1], which is z, with its atoms and the other five stresses relaxed. The x axis is along [1 -1 0]. The pressure, which is negative in tension, is applied first and kept. Strains are from that state, and stresses are beyond it. The ideal strength is the first peak of the true stress against the engineering strain, along a path that keeps the cell's periodicity and the symmetry that the load leaves. It is an upper bound for a crystal with no defects, and real ones usually fail far below it.", "method": "r²SCAN, PBEsol and RPBE each relaxed the crystal and followed its own path, in VASP 6.6.1 (a patched build), in a cell of 2 atoms with 4,096 k-points and Gaussian smearing of 0.1 eV. All values are from plane waves to 600 eV and the PAW datasets In_d_GW and As_d. Stresses were corrected for the basis's Pulay stress. An optimiser of ours relaxed whatever the load's symmetry leaves free, until what was left should change the stress by about 1% or 0.02 GPa, though a point, even the peak, can be some 6% high where the crystal is about to give way. The highest point was then nudged, within that symmetry, and relaxed again more tightly. A fall of under 2% or 0.03 GPa isn't counted as a peak. The peak is the highest calculated point, so its strain can be off by half a step, and its stress can be about 2% low. HSE06 is a single point at r²SCAN's peak, on 125 k-points. Its stress is the slope of its energy along that path, with r²SCAN's change to the finer mesh added, so it only estimates its own peak. The runs had no spin, and at the highest stress a start from parallel moments found no lower state. r²SCAN's path was tested near its highest stress, and further back if it was unstable there. The test took the phonons by finite displacements (Phonopy), at the 16 wavevectors of a supercell of 32 atoms with 54 k-points, and long waves in every direction from the elastic constants under that stress. It misses instabilities at other wavevectors, and any that has healed by that strain. Wavevectors are in the conventional cell's reciprocal vectors. Gaps are those on the k-mesh. There is no spin–orbit coupling, zero-point motion or temperature.", "known_errors": "Values of this sort haven't been checked against measurements. In a sample of cases, a finer k-mesh with less smearing moved most peaks by under 1%, but several metals' by up to 7%. Where a curve pauses, the mesh can also decide whether that pause counts as the first peak, and so change the value severalfold. Single points in a second code, our DFT code, on the same structures gave most peak stresses within 2%, and all over 1 GPa within 6%. Where PBEsol's peak was estimated in the same way as HSE06's, as a test, it missed that functional's own by 1% at the median, but by over 10% in a few cases.", "doubts": ["Some of these results are doubtful; see the notes after them."], "peak_stress_GPa": {"r2SCAN": 19.3, "PBEsol": 16.8, "RPBE": 15.7, "HSE06": 21.2}, "agreement": "The methods span 5.5 GPa, or 30% of their mean size.", "strain_at_the_peak_percent": {"r2SCAN": 25.0, "PBEsol": 21.6, "RPBE": 22.5}, "how_the_path_ends": {"r2SCAN, PBEsol and RPBE": "The stress passes through a smooth peak."}, "earlier_instability": "In r²SCAN no tested phonon or long wave is clearly unstable at a strain of 20.0%, where the stress is 96% of its highest.", "unstrained_crystal": {"space_group": "F-43m (216)", "conventional_cell_to_which_the_indices_refer": {"r2SCAN": {"a_ang": 5.893}, "PBEsol": {"a_ang": 5.867}, "RPBE": {"a_ang": 5.984}}, "structure_r2SCAN": {"cell_ang": [[-2.084, -1.203, 3.402], [2.084, -1.203, 3.402], [0.0, 2.406, 3.402]], "atoms_ang": ["In 0.000 0.000 0.000", "As 0.000 0.000 2.552"]}}, "path_r2SCAN": {"columns": ["strain_percent", "stress_GPa", "enthalpy_meV_per_atom", "volume_change_percent", "strain_along_x_percent", "strain_along_y_percent", "the_In–As_bond_that_stretches_most_ang", "gap_eV"], "rows": ["0.0 | 0.0 | 0.0 | 0.0 | 0.0 | 0.0 | 2.552 | 0.66", "1.0 | 1.04 | 0.8 | 0.4 | -0.3 | -0.3 | 2.559 | 0.6", "2.5 | 2.66 | 5.2 | 0.9 | -0.8 | -0.8 | 2.571 | 0.48", "5.0 | 5.42 | 20.9 | 1.9 | -1.5 | -1.5 | 2.595 | 0.25", "7.5 | 8.18 | 47.0 | 2.9 | -2.2 | -2.2 | 2.624 | 0.0", "10.0 | 10.9 | 83.2 | 4.0 | -2.8 | -2.8 | 2.658 | 0.0", "12.5 | 13.4 | 128.9 | 5.2 | -3.3 | -3.3 | 2.697 | 0.0", "15.0 | 15.7 | 183.0 | 6.5 | -3.8 | -3.8 | 2.742 | 0.0", "17.5 | 17.4 | 243.9 | 7.8 | -4.2 | -4.2 | 2.794 | 0.0", "20.0 | 18.6 | 309.6 | 9.1 | -4.6 | -4.6 | 2.849 | 0.0", "22.5 | 19.2 | 377.7 | 10.0 | -5.2 | -5.2 | 2.902 | 0.0", "25.0 | 19.3 | 445.9 | 10.1 | -6.2 | -6.2 | 2.936 | 0.0", "27.5 | 19.0 | 512.6 | 10.5 | -6.9 | -6.9 | 2.984 | 0.0", "30.0 | 18.3 | 575.5 | 9.4 | -8.3 | -8.3 | 3.001 | 0.0"]}, "tests_of_stability_r2SCAN": {"columns": ["strain_percent", "lowest_phonon", "stiffness_of_the_softest_long_wave_GPa"], "rows": ["20.0 | 0.95 THz at q = (0, 0.5, -0.5) | 3.8"]}, "path_PBEsol_strain_percent_and_stress_GPa": "0.0 0.02; 1.0 0.97; 2.5 2.46; 5.0 5.02; 7.5 7.64; 10.0 10.2; 12.5 12.6; 15.0 14.6; 17.5 15.9; 20.0 16.6; 21.6 16.8; 22.5 16.8; 23.8 16.4; 25.0 14.8", "path_RPBE_strain_percent_and_stress_GPa": "0.0 0.0; 1.0 0.92; 2.5 2.31; 5.0 4.68; 7.5 7.06; 10.0 9.32; 12.5 11.4; 15.0 13.2; 17.5 14.5; 20.0 15.4; 22.5 15.7; 25.0 15.6; 27.5 15.2", "at_the_highest_stress_r2SCAN": {"space_group": "R3m (160)", "stresses_xx_yy_zz_yz_xz_xy_GPa_tension_positive": [-0.03, -0.03, 19.3, 0.0, 0.0, 0.0], "bonds_in_the_cell_with_their_lengths_unstrained_and_here_ang": ["1 In–As: 2.55 to 2.94", "3 In–As: 2.55 to 2.61"], "structure": {"cell_ang": [[-1.955, -1.129, 4.253], [1.955, -1.129, 4.253], [0.0, 2.257, 4.253]], "atoms_ang": ["In 0.000 0.000 0.127", "As 0.000 0.000 3.063"]}}, "gaps_there_on_HSE06's_mesh_eV": {"HSE06": 0.0, "r2SCAN": 0.0}, "notes_on_the_results": {"doubts": ["HSE06's estimate is rough, since on its coarser k-mesh the same estimate of r²SCAN's own stress is 10% off."]}, "run_times": ["r²SCAN relaxation of the crystal, in VASP, 2 runs (2 atoms): 173 to 198 s each on 16 vCPUs (AMD EPYC).", "r²SCAN relaxations along the path, in VASP (2 atoms): 1,316 s on 16 vCPUs (AMD EPYC).", "r²SCAN single point at the peak, and a trial of moments, in VASP (2 atoms): 359 s on 16 vCPUs (Intel Xeon).", "HSE06 single point at the peak, in VASP (2 atoms): 1,851 s on 32 vCPUs (AMD EPYC).", "r²SCAN single point at the peak, in VASP (2 atoms): 20 s on 16 vCPUs (Intel Xeon).", "r²SCAN phonons and stiffness of the unstrained crystal, in VASP (32 atoms): 4,674 s on 32 vCPUs (AMD EPYC).", "r²SCAN phonons and stiffness of the strained crystal, in VASP (32 atoms): 5,776 s on 32 vCPUs (Intel Xeon).", "PBEsol relaxation of the crystal, in VASP (2 atoms): 55 s on 16 vCPUs (AMD EPYC).", "PBEsol relaxations along the path, in VASP (2 atoms): 887 s on 16 vCPUs (AMD EPYC).", "RPBE relaxation of the crystal, in VASP (2 atoms): 65 s on 16 vCPUs (AMD EPYC).", "RPBE relaxations along the path, in VASP (2 atoms): 1,278 s on 16 vCPUs (Intel Xeon)."]}